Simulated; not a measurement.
{"material": "R-3c Al₂O₃(0001) on Fm-3m PbS(111)", "family": "junctions of semiconductors and insulators", "design": {"substrate": "PbS", "film": "Al2O3", "fit": 1}, "method": "One abrupt interface between two stoichiometric slabs in vacuum, at 0 K, with the film strained to the substrate. Indices are on the axes of each space group's standard setting. Each crystal was relaxed beforehand in r²SCAN+rVV10 in VASP. The learned potential PET-MAD ranked its faces and endings, and with D3 chose the arrangement, and but for magnetic metals and some other magnets set the film's thinning and inner displacements and each slab's far face, which DFT holds as they are. r²SCAN+rVV10 in our DFT code (PAW, 480 eV, dipole correction) relaxed up to 6 Å on each side of the interface, and the same atoms of each slab alone, for up to three pairs of endings. The values are those of the pair with the highest work of separation less the cost of its two cuts, which is the potential's less what the bare slabs gain in DFT. Band edges are those of the unstrained bulk crystals in HSE06, plus any spin–orbit shift, lined up by the atoms' potentials in each slab's middle, and followed to the interface along any field there. The spin–orbit shifts of PbS are HSE06's own, on that build. They're how far the whole zone's edges move, against the mean potential, when the coupling is turned on.", "check_against_measurements": {"summary": "The valence offsets were compared with published measurements on 103 pairs, whatever face was measured, and the conduction offsets on 40, many of them derived from measured gaps. They were 0.91 and 0.93 eV off (root mean square). Half of the valence offsets were within 0.38 eV, but 19 missed by over 1 eV, and the worst by 3.9 eV. Sorted afterwards, those with a face that is said to be made neutral by a partly filled plane, or with a warning of a field, did no better than predicting no change, and those with a gap of over 6 eV were about 1.2 eV off. The work and the dipole are unchecked. About a fifth of the library was added after this comparison: most of its magnets, ordered alloys and semimetals, every crystal of over 24 atoms, and those with Pr, Nd or a noble gas.", "properties": {"valence offset": {"bar": "missed, with a mean error in a change of 0.92 eV, against a bar of 0.35 and 1.76 for predicting no change", "least_change_taken_as_resolved": "0.95 eV"}, "conduction offset": {"bar": "missed, with a mean error in a change of 0.70 eV, against a bar of 0.35 and 1.42 for predicting no change", "least_change_taken_as_resolved": "0.95 eV"}}}, "known_limit": "Our DFT code often warns that a k-mesh, which is shifted off Γ, lacks the crystal's symmetry. For 107 bulk crystals with that warning, the HSE06 gaps were within 0.1 eV of VASP's. Its effect on the slabs is untested.", "warnings": ["Nothing tests how far the two crystals would react in time, or whether this interface could be grown. Other faces, endings or oxygen contents can give very different values."], "caution": "Some of these results are doubtful; see the notes after them.", "substrate": {"formula": "PbS", "space_group": "Fm-3m", "lattice_lengths_A": [5.944, 5.944, 5.944], "face": "(111)", "cells_in_the_ending": 2, "outer_planes_before_relaxing": "Pb, S₂ at 1.7 Å", "on_the_relaxed_bare_face": "each element's outermost atom lies at a depth of 0.0 Å for Pb and 1.3 Å for S", "hse06_gap_eV": 0.3, "r2scan_rvv10_gap_without_spin_orbit_coupling_eV": 0.59, "spin_orbit_coupling_included": true, "bare_ionisation_energy_eV": 4.01, "bare_electron_affinity_eV": 3.71}, "film": {"formula": "Al2O3", "space_group": "R-3c", "lattice_lengths_A": [4.749, 4.749, 12.952], "face": "(0001)", "cells_in_the_ending": 1, "outer_planes_before_relaxing": "Al, O₃ at 0.8 Å, Al at 1.7 Å, Al at 2.2 Å", "on_the_relaxed_bare_face": "each element's outermost atom lies at a depth of 0.0 Å for Al and 0.1 Å for O", "note": "The lattice lengths are the unstrained crystal's, and the bare levels the strained film's.", "hse06_gap_eV": 8.2, "r2scan_rvv10_gap_without_spin_orbit_coupling_eV": 7.18, "spin_orbit_coupling_included": false, "bare_ionisation_energy_eV": 8.03, "bare_electron_affinity_eV": -0.16}, "fit": "3 cells of Al₂O₃(0001) on 4 of PbS(111), with [1-100] along [01-1], in 61.2 Å² and 176 atoms; the film is strained by +2.2% and +2.2% in the plane and −0.9% along its normal", "values": {"valence_offset_eV": -4.01, "conduction_offset_eV": 3.89, "work_of_separation_J_per_m2": 0.93, "shortest_distance_across_A": 2.28, "interface_dipole_eV": 0.01, "alignment": "straddling (type I), with the lower conduction edge in PbS and the higher valence edge in PbS"}, "standard_errors": {}, "definitions": {"valence_offset_eV": "The film's valence edge less the substrate's.", "conduction_offset_eV": "The film's conduction edge less the substrate's.", "work_of_separation_J_per_m2": "The energy to part the interface into two relaxed slabs, with the film still strained.", "shortest_distance_across_A": "The shortest distance between an atom of the substrate and one of the film.", "interface_dipole_eV": "How far joining raises the film's levels against the substrate's, from where a common vacuum level puts them."}, "search": ["the learned potential PET-MAD, with D3's dispersion, relaxed 32 placings, and has a work of separation of 0.93 J/m² for this one", "PbS(111) is made neutral by a partly filled outer plane, and ends, before relaxing and in 2 cells of its face, in Pb, S₂ at 1.7 Å", "Al₂O₃ ends, before relaxing and in one cell of its face, in Al, O₃ at 0.8 Å, Al at 1.7 Å, Al at 2.2 Å"], "other_endings": [], "bonding": "shortest distance across 2.28 Å (Al–S, the film's atom first); contacts within 1.17 times their covalent radii and 0.7 Å of both atoms' shortest: Al–S 3.3 per nm² at 2.28–2.29 Å", "structure": {"cell_A": [[4.203, 7.28, 0.0], [-8.407, 0.0, 0.0], [0.0, 0.0, 53.76]], "symbols": "Pb S S Pb Pb S S Pb Pb S S Pb Pb S S Pb Pb S S Pb Pb S S Pb Pb S S Pb Pb S S Pb Pb S S Pb Pb S S Pb Pb S S Pb Pb S S Pb Pb S S Pb Pb S S Pb Al O O O Al Al O O O Al Al O O O Al Al O O O Al Al O O O Al Al O O O Al Al O O O Al Al O O O Al Al O O O Al Al O O O Al Al O O O Al Al O O O Al Al O O O Al Al O O O Al Al O O O Al Al O O O Al Al O O O Al Al O O O Al Al O O O Al Al O O O Al Al O O O Al Al O O O Al Al O O O Al Al O O O Al", "substrate_atoms": 56, "positions_from_the_learned_potential_A": [[-2.1, 6.24, 6.55], [-4.2, 5.03, 7.86], [-2.11, 1.09, 8.07], [-4.21, 0.05, 9.7], [-2.1, 3.64, 9.71], [-2.1, 5.99, 11.47], [-4.2, 2.51, 11.37], [-2.1, 1.21, 13.15], [-4.2, 4.85, 13.15], [-4.2, 0.0, 14.87], [-2.1, 3.64, 14.87], [-4.2, 2.43, 16.58], [-2.1, 6.07, 16.58], [-2.1, 1.21, 18.3], [-4.2, 4.85, 18.3], [-2.1, 3.64, 20.02], [0.0, 0.0, 20.02], [-4.2, 2.43, 21.73], [-2.1, 6.07, 21.73], [-4.2, 4.85, 23.45], [-2.1, 1.21, 23.45], [-2.16, 3.6, 25.26], [-4.16, 7.26, 25.39], [-2.21, 6.14, 27.05], [-4.17, 2.42, 26.7], [-4.14, 4.78, 28.33], [-2.3, 1.26, 28.41], [-2.09, 3.61, 30.01], [2.11, 6.24, 6.55], [0.0, 5.03, 7.86], [-6.31, 1.09, 8.07], [-0.0, 0.05, 9.7], [-6.3, 3.64, 9.71], [2.1, 5.99, 11.47], [0.0, 2.51, 11.37], [-6.3, 1.21, 13.15], [0.0, 4.85, 13.15], [0.0, 0.0, 14.87], [2.1, 3.64, 14.87], [-0.0, 2.43, 16.58], [2.1, 6.07, 16.58], [-6.3, 1.21, 18.3], [0.0, 4.85, 18.3], [2.1, 3.64, 20.02], [-4.2, 0.0, 20.02], [-0.0, 2.43, 21.73], [2.1, 6.07, 21.73], [-0.0, 4.85, 23.45], [-6.3, 1.21, 23.45], [2.09, 3.71, 25.0], [0.06, 7.27, 25.0], [2.04, 6.03, 27.03], [-0.13, 2.2, 27.09], [0.45, 4.73, 29.28], [-7.2, 0.65, 29.22], [-5.82, 2.9, 29.99], [0.66, 5.13, 47.21], [-0.79, 6.01, 47.06], [0.62, 3.43, 47.07], [-2.05, 3.51, 47.07], [-2.14, 5.12, 46.22], [-4.94, 5.12, 45.95], [-2.15, 6.63, 44.95], [-3.44, 4.36, 44.95], [-0.83, 4.38, 44.95], [0.66, 5.12, 44.08], [-2.14, 5.12, 43.62], [0.66, 3.64, 42.79], [1.95, 5.87, 42.79], [-0.62, 5.86, 42.79], [-0.74, 2.7, 41.97], [0.66, 5.12, 41.47], [-0.74, 4.18, 40.65], [2.18, 4.38, 40.65], [-3.66, 4.38, 40.65], [-2.14, 5.12, 39.83], [-4.94, 0.27, 39.33], [-2.14, 3.64, 38.51], [-0.86, 5.87, 38.51], [-3.42, 5.86, 38.51], [0.66, 5.12, 37.7], [-2.14, 5.12, 37.19], [0.66, 6.61, 36.37], [-0.62, 4.38, 36.37], [1.95, 4.38, 36.37], [-0.71, 2.68, 35.55], [0.68, 5.14, 35.03], [-0.73, 6.09, 34.23], [0.56, 3.43, 34.24], [-2.13, 3.43, 34.17], [-2.15, 5.17, 33.21], [-4.96, 0.22, 32.88], [-2.13, 6.66, 32.09], [-3.5, 4.32, 32.11], [-0.8, 4.33, 32.15], [0.65, 5.16, 31.51], [-3.54, 2.7, 47.21], [-4.99, 3.58, 47.06], [-3.58, 1.0, 47.07], [-6.25, 1.09, 47.07], [-6.34, 2.7, 46.22], [-0.74, 2.7, 45.95], [2.06, 4.2, 44.95], [0.76, 1.94, 44.95], [-5.03, 1.95, 44.95], [-3.54, 2.7, 44.08], [-6.34, 2.7, 43.62], [-3.54, 1.22, 42.79], [-2.26, 3.44, 42.79], [-4.82, 3.44, 42.79], [-4.94, 0.27, 41.97], [-3.54, 2.7, 41.47], [-4.94, 1.75, 40.65], [-2.02, 1.96, 40.65], [0.55, 1.95, 40.65], [-6.34, 2.7, 39.83], [-4.94, 5.12, 39.33], [-6.34, 1.22, 38.51], [-5.06, 3.44, 38.51], [0.78, 3.44, 38.51], [-3.54, 2.7, 37.7], [-6.34, 2.7, 37.19], [-3.54, 4.18, 36.37], [-4.82, 1.96, 36.37], [-2.26, 1.95, 36.37], [-4.98, 0.25, 35.55], [-3.53, 2.7, 35.21], [-4.87, 3.53, 34.14], [-3.59, 1.17, 34.09], [-6.22, 1.02, 34.24], [-6.38, 2.66, 33.25], [-4.93, 5.17, 32.87], [2.09, 4.25, 32.08], [0.73, 1.94, 32.08], [-5.03, 1.89, 32.11], [-3.54, 2.65, 32.73], [-7.74, 0.27, 47.21], [-0.79, 1.16, 47.06], [-3.58, 5.85, 47.07], [2.16, 5.94, 47.07], [-2.14, 0.27, 46.22], [-4.94, 0.27, 45.95], [-2.15, 1.78, 44.95], [0.76, 6.79, 44.95], [3.37, 6.8, 44.95], [-7.74, 0.27, 44.08], [-2.14, 0.27, 43.62], [-3.54, 6.07, 42.79], [-6.46, 1.01, 42.79], [-0.62, 1.01, 42.79], [-4.94, 5.12, 41.97], [-7.74, 0.27, 41.47], [3.47, 6.61, 40.65], [-2.02, 6.81, 40.65], [0.55, 6.81, 40.65], [-2.14, 0.27, 39.83], [-0.74, 2.7, 39.33], [2.07, 6.07, 38.51], [-0.86, 1.01, 38.51], [-3.42, 1.01, 38.51], [-7.74, 0.27, 37.7], [-2.14, 0.27, 37.19], [0.66, 1.75, 36.37], [3.58, 6.81, 36.37], [-2.26, 6.81, 36.37], [-4.94, 5.16, 35.53], [-7.75, 0.27, 35.02], [-0.74, 1.21, 34.21], [-3.65, 5.86, 34.23], [2.21, 5.85, 34.2], [-2.07, 0.26, 33.09], [-0.68, 2.68, 32.94], [-2.08, 1.88, 32.08], [0.72, 6.79, 32.1], [3.44, 6.76, 32.02], [-7.7, 0.28, 31.43]], "relaxed_positions_A": [[-2.1, 6.24, 6.55], [-4.2, 5.03, 7.86], [-2.11, 1.09, 8.07], [-4.21, 0.05, 9.7], [-2.1, 3.64, 9.71], [-2.1, 5.99, 11.47], [-4.2, 2.51, 11.37], [-2.1, 1.21, 13.15], [-4.2, 4.85, 13.15], [-4.2, 0.0, 14.87], [-2.1, 3.64, 14.87], [-4.2, 2.43, 16.58], [-2.1, 6.07, 16.58], [-2.1, 1.21, 18.3], [-4.2, 4.85, 18.3], [-2.1, 3.64, 20.02], [0.0, 0.0, 20.02], [-4.2, 2.43, 21.73], [-2.1, 6.07, 21.73], [-4.2, 4.85, 23.45], [-2.1, 1.21, 23.45], [-2.16, 3.59, 25.3], [-4.16, 7.26, 25.39], [-2.19, 6.11, 27.01], [-4.19, 2.4, 26.72], [-4.14, 4.79, 28.32], [-2.28, 1.25, 28.41], [-2.1, 3.61, 29.98], [2.11, 6.24, 6.55], [0.0, 5.03, 7.86], [-6.31, 1.09, 8.07], [-0.0, 0.05, 9.7], [-6.3, 3.64, 9.71], [2.1, 5.99, 11.47], [0.0, 2.51, 11.37], [-6.3, 1.21, 13.15], [0.0, 4.85, 13.15], [0.0, 0.0, 14.87], [2.1, 3.64, 14.87], [0.0, 2.43, 16.58], [2.1, 6.07, 16.58], [-6.3, 1.21, 18.3], [0.0, 4.85, 18.3], [2.1, 3.64, 20.02], [-4.2, 0.0, 20.02], [0.0, 2.43, 21.73], [2.1, 6.07, 21.73], [0.0, 4.85, 23.45], [-6.3, 1.21, 23.45], [2.09, 3.7, 25.02], [0.06, 7.27, 25.01], [2.06, 6.03, 27.0], [-0.12, 2.2, 27.08], [0.45, 4.74, 29.28], [-7.18, 0.64, 29.23], [-5.82, 2.89, 29.99], [0.66, 5.13, 47.23], [-0.79, 6.01, 47.08], [0.62, 3.43, 47.08], [-2.05, 3.52, 47.08], [-2.14, 5.13, 46.24], [-4.94, 5.13, 45.96], [-2.15, 6.64, 44.97], [-3.44, 4.37, 44.97], [-0.83, 4.38, 44.97], [0.66, 5.13, 44.1], [-2.14, 5.13, 43.63], [0.66, 3.65, 42.8], [1.94, 5.87, 42.8], [-0.62, 5.87, 42.81], [-0.74, 2.7, 41.99], [0.66, 5.13, 41.48], [-0.74, 4.18, 40.67], [2.18, 4.39, 40.67], [-3.66, 4.39, 40.67], [-2.14, 5.13, 39.85], [-4.94, 0.27, 39.34], [-2.14, 3.65, 38.53], [-0.86, 5.87, 38.53], [-3.43, 5.87, 38.53], [0.66, 5.13, 37.71], [-2.14, 5.13, 37.21], [0.66, 6.61, 36.39], [-0.63, 4.39, 36.39], [1.94, 4.39, 36.39], [-0.71, 2.69, 35.56], [0.67, 5.14, 35.04], [-0.74, 6.09, 34.25], [0.55, 3.44, 34.25], [-2.13, 3.43, 34.19], [-2.15, 5.17, 33.22], [-4.97, 0.23, 32.89], [-2.14, 6.67, 32.11], [-3.5, 4.33, 32.13], [-0.8, 4.34, 32.17], [0.64, 5.16, 31.52], [-3.54, 2.7, 47.23], [-4.99, 3.59, 47.08], [-3.58, 1.0, 47.08], [-6.25, 1.09, 47.08], [-6.35, 2.7, 46.24], [-0.74, 2.7, 45.96], [2.05, 4.21, 44.97], [0.76, 1.94, 44.97], [-5.04, 1.96, 44.97], [-3.54, 2.7, 44.1], [-6.35, 2.7, 43.63], [-3.54, 1.22, 42.8], [-2.26, 3.44, 42.8], [-4.83, 3.44, 42.81], [-4.94, 0.27, 41.99], [-3.54, 2.7, 41.48], [-4.94, 1.76, 40.67], [-2.03, 1.96, 40.67], [0.54, 1.96, 40.67], [-6.35, 2.7, 39.85], [-4.94, 5.13, 39.34], [-6.35, 1.22, 38.53], [-5.06, 3.44, 38.53], [0.78, 3.44, 38.53], [-3.54, 2.7, 37.71], [-6.35, 2.7, 37.21], [-3.54, 4.18, 36.39], [-4.83, 1.96, 36.39], [-2.26, 1.96, 36.39], [-4.99, 0.25, 35.55], [-3.54, 2.71, 35.22], [-4.88, 3.55, 34.16], [-3.6, 1.17, 34.11], [-6.22, 1.02, 34.26], [-6.38, 2.67, 33.26], [-4.94, 5.17, 32.89], [2.08, 4.25, 32.09], [0.73, 1.94, 32.09], [-5.03, 1.9, 32.13], [-3.54, 2.66, 32.73], [-7.75, 0.28, 47.23], [-0.79, 1.16, 47.08], [-3.58, 5.86, 47.08], [2.15, 5.94, 47.08], [-2.14, 0.28, 46.24], [-4.94, 0.28, 45.96], [-2.15, 1.78, 44.97], [0.76, 6.79, 44.97], [3.37, 6.81, 44.97], [-7.75, 0.27, 44.1], [-2.14, 0.27, 43.63], [-3.54, 6.07, 42.8], [-6.46, 1.02, 42.8], [-0.62, 1.02, 42.81], [-4.94, 5.13, 41.99], [-7.75, 0.27, 41.48], [3.46, 6.61, 40.67], [-2.03, 6.82, 40.67], [0.54, 6.81, 40.67], [-2.14, 0.27, 39.85], [-0.74, 2.7, 39.34], [2.06, 6.07, 38.53], [-0.86, 1.02, 38.53], [-3.43, 1.02, 38.53], [-7.75, 0.27, 37.71], [-2.14, 0.27, 37.21], [0.66, 1.76, 36.39], [3.58, 6.82, 36.39], [-2.26, 6.81, 36.39], [-4.94, 5.17, 35.54], [-7.75, 0.27, 35.03], [-0.74, 1.22, 34.23], [-3.66, 5.86, 34.24], [2.2, 5.86, 34.21], [-2.08, 0.26, 33.1], [-0.69, 2.68, 32.94], [-2.09, 1.87, 32.1], [0.71, 6.8, 32.12], [3.44, 6.76, 32.05], [-7.71, 0.28, 31.43]], "largest_force_eV_per_A": 0.056}, "notes_on_the_results": {"warnings": ["PbS's bare levels, and so the dipole, are those of its partly filled plane, and may be far from a real surface's. So may the line-up, where the crystals hardly bond.", "Spin–orbit coupling may close or invert PbS's gap, so its edges may be out by a few tenths of an eV.", "The joined cell has rearranged, moving an atom of S in PbS by 1.2 Å and an atom of Al in Al₂O₃ by 1.4 Å, and another search could end elsewhere.", "The comparison with measurements had no search of the whole zone, and took every spin–orbit shift from r²SCAN, so it doesn't test how the edges of PbS are found here."]}, "run_times": ["structure search with the learned potential PET-MAD and D3 (176 atoms): 529 s on 16 vCPUs (AMD EPYC).", "r²SCAN+rVV10 potentials and edges of a bulk crystal in our DFT code, 2 runs (2 to 10 atoms): 5 to 8 s each on 16 vCPUs (AMD EPYC).", "HSE06 band edges of a bulk crystal in our DFT code, 2 runs (2 to 10 atoms): 8 to 20 s each on 16 vCPUs (AMD EPYC, Intel Xeon).", "r²SCAN+rVV10 relaxation of a slab in our DFT code, 3 runs (56 to 176 atoms): 42 to 306 s each on 16 vCPUs (AMD EPYC).", "r²SCAN+rVV10 single point of a slab in our DFT code, 3 runs (56 to 176 atoms): 40 to 243 s each on 16 vCPUs (AMD EPYC).", "HSE06 band edges of PbS, at listed points and over the zone, in our DFT code (2 atoms): 9 s on 16 vCPUs (AMD EPYC).", "HSE06 band edges of PbS over the zone, without and with spin–orbit coupling, each started from r²SCAN, in our DFT code (2 atoms): 54 s on 16 vCPUs (Intel Xeon).", "HSE06 band edges of Al₂O₃, at listed points and over the zone, in our DFT code (10 atoms): 9 s on 16 vCPUs (AMD EPYC)."]}